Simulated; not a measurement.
{"formula": "SrB2O(OH)6·2H2O", "space_group": "P-1", "property": "effective masses", "method": {"name": "r²SCAN+rVV10 without spin–orbit coupling or phonons, as the bare bands' conductivity masses, averaged over each edge's carriers at 300 K", "program": "The DFT code and BoltzTraP2 26.3.1", "known_error": "We have no test on bands as narrow as its holes', whose masses depend strongly on the functional, and whose real carriers often hop as small polarons, while in our tests the electrons' masses of 12 semiconductors were 8% off HSE06's."}, "notes": ["A carrier's mass is the harmonic mean over directions.", "The distance to the next band is the least at one k-point, among the states within 0.1 eV of the edge.", "A density-of-states mass gives the effective density of states at 300 K, and can lie under the conductivity mass where a band isn't parabolic.", "Coordinates of k are in the reciprocal axes of the conventional cell.", "The remaining notes are on the crystal's structure and ground state.", "The gap in r²SCAN+rVV10 is typically 20 to 30% too narrow, by our tests."], "structure": {"cell": {"a": 6.679, "b": 7.768, "c": 8.18, "alpha": 68.79, "beta": 68.06, "gamma": 73.55}, "sites": [["Sr", "2i", 0.0989, -0.0028, 0.2287], ["H", "2i", 0.0827, 0.6648, 0.6103], ["H", "2i", 0.1525, 0.2622, 0.4104], ["H", "2i", 0.1711, 0.4158, 0.0353], ["H", "2i", 0.1978, 0.6951, 0.0455], ["H", "2i", 0.2643, 0.5015, 0.2739], ["H", "2i", 0.3076, 0.4357, 0.4713], ["H", "2i", 0.3773, 0.4757, 0.6899], ["H", "2i", 0.4036, 0.9214, 0.4467], ["H", "2i", 0.4128, 0.7677, 0.7009], ["H", "2i", 0.4781, 0.1951, 0.0185], ["B", "2i", 0.1326, 0.3201, 0.8433], ["B", "2i", 0.3598, 0.994, 0.7912], ["O", "2i", 0.0162, 0.2199, 0.4369], ["O", "2i", 0.1054, 0.5999, 0.1243], ["O", "2i", 0.1646, 0.1371, 0.8216], ["O", "2i", 0.2067, 0.2995, 0.9998], ["O", "2i", 0.2436, 0.4616, 0.6784], ["O", "2i", 0.3109, 0.8862, 0.6954], ["O", "2i", 0.3638, 0.4197, 0.3457], ["O", "2i", 0.3748, 0.8685, 0.9746], ["O", "2i", 0.4356, 0.9349, 0.3164]], "relaxed_in": "r²SCAN+rVV10", "starting_structure": "a guess, made by putting other elements into another crystal's structure, and relaxing or resizing it with learned potentials"}, "values": {"electron_mass_mₑ": 0.55, "electron_masses_by_direction_mₑ": {"at 8° from [11−1]": 0.53, "at 11° from [101]": 0.56, "at 19° from [1−1−1]": 0.58}, "electron_mass_within_layers_mₑ": 0.55, "electron_density_of_states_mass_mₑ": 0.55, "effective_density_of_conduction_states_at_300_K_per_cm3": 1e+19, "conduction_bottom_at": "Γ", "distance_to_the_next_conduction_band_eV": 2.07, "hole_mass_mₑ": 18, "hole_masses_by_direction_mₑ": {"at 11° from the normal to the bc plane": 12, "at 10° from c": 19, "at 7° from the normal to the ac plane": 33}, "hole_mass_within_layers_mₑ": 15, "hole_density_of_states_mass_mₑ": 14, "effective_density_of_valence_states_at_300_K_per_cm3": 1.3e+21, "valence_top_at": "zone-boundary point k = (0, 0.5, 0.5)", "distance_to_the_next_valence_band_eV": 0.02}, "ground_state": {"method": "r²SCAN+rVV10", "program": "dft", "energy_above_hull_meV_per_atom": 0, "magnetic_order": "none"}, "run_times": {"this_property": ["r²SCAN+rVV10 single point with band energies, 6 runs (44 atoms, 36 k-points): from 14 s (bands at 76 k-points) to 87 s (bands at 261 k-points) on 16 vCPUs (Intel Xeon), summing to 3.4 min.", "BoltzTraP2, band interpolation and Boltzmann transport (44 atoms, 8 bands, 602 irreducible k-points): 6 s on 4 vCPUs (AMD EPYC).", "Together these used 55 vCPU-minutes."]}}